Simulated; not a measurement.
{"material": "amorphous Si₇₆Ta₁₉Ti₅ oxide", "family": "silicate, aluminate and oxynitride glasses", "design": {"Al": 0, "Mg": 0, "Sr": 0, "La": 0, "Y": 0, "Sc": 0, "Ta": 19, "Ti": 5, "nitrogen": 0}, "nominal_atomic_percent": {"Si": 24.56, "Ta": 6.14, "Ti": 1.62, "O": 67.69}, "method": "One small cell of this glass, which a learned potential quenched from the melt. r²SCAN in the DFT code relaxed the atoms without spin, in a cell whose volume the potential had set, and HSE06 was run on the result. A gap lies between a cell's highest filled and lowest empty levels at Γ, so tail and defect states count. The formation energy is from the elements' crystals and O₂ and N₂ molecules, with no correction. The quench is many orders of magnitude faster than any real melt's, and the glass has no hydrogen or pores, so a deposited film may be denser or lighter. This composition may crystallise or unmix when it is really melted.", "check_against_measurements": "None of these values has been checked against measurements.", "atoms_in_the_cell": {"O": 52, "Si": 20, "Ta": 4, "Ti": 1}, "shows_crystalline_order": false, "formation_energy_ev_per_atom": -2.924, "r2scan_gap_ev": 4.513, "hse06_gap_ev": 5.79, "relaxation": {"converged": true, "steps": 8, "energy_change_ev": -0.142, "largest_force_left_ev_per_angstrom": 0.031}, "structure_from_the_learned_potential": {"cubic_cell_side_angstrom": 10.664, "positions_angstrom": {"O": [[4.732, 2.68, 1.87], [3.982, 3.838, 5.127], [9.735, 5.554, 8.456], [7.158, 2.365, 5.902], [9.46, 1.763, 4.437], [9.697, 3.455, 10.474], [0.809, 0.738, 3.087], [7.546, 3.527, 8.392], [6.116, 5.88, 2.425], [1.988, 7.201, 5.187], [10.398, 0.581, 7.916], [4.019, 7.384, 3.288], [7.383, 9.381, 1.137], [5.113, 10.274, 1.552], [0.726, 5.186, 6.406], [5.545, 7.64, 0.53], [1.256, 2.348, 5.142], [6.669, 8.107, 3.447], [1.357, 9.244, 9.415], [2.154, 9.174, 3.391], [2.292, 10.542, 1.06], [6.931, 1.69, 3.122], [6.496, 2.831, 0.033], [3.58, 0.589, 8.922], [5.271, 10.036, 7.192], [3.4, 0.842, 3.296], [8.313, 10.059, 3.554], [10.123, 8.753, 7.434], [5.925, 4.549, 6.784], [3.43, 5.773, 6.767], [5.675, 9.776, 9.721], [2.895, 2.885, 7.669], [10.361, 5.997, 0.892], [8.387, 1.357, 9.583], [8.706, 4.501, 6.311], [3.91, 8.972, 5.332], [5.693, 0.19, 4.631], [0.638, 8.669, 1.166], [0.282, 10.51, 5.509], [3.57, 0.898, 5.926], [5.024, 4.997, 0.325], [9.938, 7.725, 9.87], [9.037, 7.828, 2.082], [1.426, 7.145, 7.927], [5.97, 1.464, 8.523], [10.416, 3.124, 7.86], [1.494, 2.072, 9.719], [8.415, 10.489, 6.239], [5.447, 6.176, 4.976], [3.892, 2.932, 10.074], [10.535, 0.345, 0.019], [7.534, 5.814, 0.122]], "Si": [[5.9, 9.235, 0.539], [10.101, 4.54, 7.192], [5.021, 3.384, 0.428], [7.876, 8.849, 2.609], [2.959, 2.094, 9.09], [7.109, 2.258, 9.316], [0.38, 8.184, 8.646], [6.062, 6.12, 0.821], [2.978, 8.151, 4.3], [4.606, 10.341, 5.766], [4.67, 5.1, 5.917], [9.937, 10.233, 6.77], [0.301, 1.174, 4.553], [1.044, 9.941, 0.2], [2.163, 10.625, 2.682], [7.327, 3.725, 6.769], [5.101, 0.11, 8.609], [1.891, 6.337, 6.581], [10.133, 7.63, 0.892], [5.564, 6.908, 3.552]], "Ta": [[9.252, 5.201, 10.24], [5.205, 1.053, 2.742], [10.285, 1.789, 9.365], [7.805, 0.916, 4.731]], "Ti": [[2.892, 2.557, 5.904]]}}, "structure_relaxed_by_dft": {"cubic_cell_side_angstrom": 10.664, "positions_angstrom": {"O": [[4.694, 2.677, 1.806], [4.015, 3.831, 5.158], [9.783, 5.502, 8.501], [7.211, 2.394, 5.867], [9.452, 1.757, 4.435], [9.661, 3.464, 10.497], [0.801, 0.732, 3.107], [7.586, 3.519, 8.369], [6.057, 5.879, 2.403], [2.016, 7.194, 5.234], [10.339, 0.52, 7.997], [4.001, 7.419, 3.286], [7.399, 9.416, 1.124], [5.112, 10.295, 1.518], [0.8, 5.141, 6.475], [5.55, 7.661, 0.524], [1.258, 2.368, 5.135], [6.634, 8.125, 3.395], [1.336, 9.261, 9.44], [2.089, 9.153, 3.432], [2.269, 10.516, 1.102], [6.929, 1.643, 3.068], [6.473, 2.889, 10.657], [3.602, 0.597, 8.878], [5.313, 10.036, 7.163], [3.401, 0.779, 3.333], [8.322, 10.038, 3.57], [10.164, 8.739, 7.403], [5.99, 4.583, 6.76], [3.478, 5.769, 6.793], [5.697, 9.793, 9.699], [2.814, 2.878, 7.649], [10.353, 5.984, 0.889], [8.361, 1.356, 9.622], [8.78, 4.493, 6.322], [3.901, 9.006, 5.326], [5.701, 0.212, 4.613], [0.617, 8.65, 1.196], [0.29, 10.56, 5.56], [3.596, 0.923, 5.972], [4.969, 5.029, 0.296], [9.949, 7.733, 9.867], [9.005, 7.809, 2.049], [1.447, 7.151, 7.954], [5.983, 1.484, 8.49], [10.405, 3.073, 7.902], [1.494, 1.989, 9.729], [8.427, 10.516, 6.226], [5.438, 6.187, 4.953], [3.882, 2.958, 10.006], [10.5, 0.326, 0.08], [7.493, 5.807, 0.109]], "Si": [[5.925, 9.251, 0.514], [10.153, 4.498, 7.227], [4.988, 3.413, 0.377], [7.875, 8.859, 2.594], [2.934, 2.081, 9.063], [7.114, 2.278, 9.306], [0.387, 8.192, 8.651], [6.038, 6.124, 0.803], [2.969, 8.155, 4.323], [4.621, 10.367, 5.746], [4.708, 5.101, 5.917], [9.924, 10.224, 6.78], [0.303, 1.194, 4.57], [1.022, 9.925, 0.239], [2.147, 10.603, 2.724], [7.381, 3.743, 6.753], [5.123, 0.128, 8.571], [1.936, 6.323, 6.625], [10.12, 7.613, 0.883], [5.539, 6.923, 3.528]], "Ta": [[9.232, 5.189, 10.253], [5.187, 1.077, 2.697], [10.259, 1.747, 9.403], [7.799, 0.92, 4.713]], "Ti": [[2.892, 2.56, 5.896]]}}, "run_times": ["a learned potential's quench at 7 K/ps in LAMMPS, 4 melts to a run, 4 runs (399 to 400 atoms): 2,515 to 4,075 s each on 4 vCPUs (AMD EPYC, Intel Xeon).", "a learned potential's quench of 6 small cells in LAMMPS (80 atoms): 189 s on 4 vCPUs (AMD EPYC).", "r²SCAN relaxation, 6 runs (77 to 81 atoms): 26 to 129 s each on 16 vCPUs (AMD EPYC, Intel Xeon).", "r²SCAN single point, 6 runs (77 to 81 atoms): 8 to 14 s each on 16 vCPUs (Intel Xeon).", "HSE06 single point, 6 runs (77 to 81 atoms): 19 to 45 s each on 16 vCPUs (Intel Xeon)."]}